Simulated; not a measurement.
{"material": "Pnnm RuAs₂(101) on F-43m ErNiSb(100)", "family": "junctions of semiconductors and insulators", "design": {"substrate": "ErNiSb", "film": "RuAs2", "fit": 1}, "method": "One abrupt interface between two stoichiometric slabs in vacuum, at 0 K, with the film strained to the substrate. Indices are on the axes of each space group's standard setting. Each crystal was relaxed beforehand in r²SCAN+rVV10 in VASP. The learned potential PET-MAD ranked its faces and endings, and with D3 chose the arrangement, and but for magnetic metals and some other magnets set the film's thinning and inner displacements and each slab's far face, which DFT holds as they are. r²SCAN+rVV10 in our DFT code (PAW, 480 eV, dipole correction) relaxed up to 6 Å on each side of the interface, and the same atoms of each slab alone, for up to three pairs of endings. The values are those of the pair with the highest work of separation less the cost of its two cuts, which is the potential's less what the bare slabs gain in DFT. Band edges are those of the unstrained bulk crystals in HSE06, plus any spin–orbit shift from r²SCAN in VASP, lined up by the atoms' potentials in each slab's middle, and followed to the interface along any field there.", "check_against_measurements": {"summary": "The valence offsets were compared with published measurements on 103 pairs, whatever face was measured, and the conduction offsets on 40, many of them derived from measured gaps. They were 0.91 and 0.93 eV off (root mean square). Half of the valence offsets were within 0.38 eV, but 19 missed by over 1 eV, and the worst by 3.9 eV. Sorted afterwards, those with a face that is said to be made neutral by a partly filled plane, or with a warning of a field, did no better than predicting no change, and those with a gap of over 6 eV were about 1.2 eV off. The work and the dipole are unchecked. About a fifth of the library was added after this comparison: most of its magnets, ordered alloys and semimetals, every crystal of over 24 atoms, and those with Pr, Nd or a noble gas.", "properties": {"valence offset": {"bar": "missed, with a mean error in a change of 0.92 eV, against a bar of 0.35 and 1.76 for predicting no change", "least_change_taken_as_resolved": "0.95 eV"}, "conduction offset": {"bar": "missed, with a mean error in a change of 0.70 eV, against a bar of 0.35 and 1.42 for predicting no change", "least_change_taken_as_resolved": "0.95 eV"}}}, "known_limit": "Where our DFT code holds a lanthanide's 4f shell in the core, it uses pslibrary's PAW files with an added f projector. That projector was set by agreement with VASP, so a repeat in VASP isn't wholly independent.", "warnings": ["The 4f electrons of Er are held in the core, as for a trivalent atom, by pslibrary's PAW files with an added f projector that was set by agreement with VASP.", "Nothing tests how far the two crystals would react in time, or whether this interface could be grown. Other faces, endings or oxygen contents can give very different values."], "caution": "Some of these results are doubtful; see the notes after them.", "substrate": {"formula": "ErNiSb", "space_group": "F-43m", "lattice_lengths_A": [6.252, 6.252, 6.252], "face": "(100)", "cells_in_the_ending": 2, "outer_planes_before_relaxing": "Ni, Er₂Sb₂ at 1.6 Å", "on_the_relaxed_bare_face": "each element's outermost atom lies at a depth of 0.0 Å for Ni, 1.1 Å for Sb and 1.2 Å for Er", "hse06_gap_eV": 0.4, "r2scan_rvv10_gap_without_spin_orbit_coupling_eV": 0.38, "spin_orbit_coupling_included": true, "bare_ionisation_energy_eV": 3.85, "bare_electron_affinity_eV": 3.45}, "film": {"formula": "RuAs2", "space_group": "Pnnm", "lattice_lengths_A": [5.427, 6.193, 2.992], "face": "(101)", "cells_in_the_ending": 1, "outer_planes_before_relaxing": "As₂, Ru₂ at 0.4 Å, As₂ at 0.9 Å, As₂ at 2.6 Å", "on_the_relaxed_bare_face": "each element's outermost atom lies at a depth of 0.0 Å for As and 0.4 Å for Ru", "note": "The lattice lengths are the unstrained crystal's, and the bare levels the strained film's.", "hse06_gap_eV": 1.0, "r2scan_rvv10_gap_without_spin_orbit_coupling_eV": 0.62, "spin_orbit_coupling_included": true, "bare_ionisation_energy_eV": 5.33, "bare_electron_affinity_eV": 4.33}, "fit": "1 cell of RuAs₂(101) on 2 of ErNiSb(100), with [10-1] along [001], in 39.1 Å² and 102 atoms; the film is strained by +0.9% and +0.9% in the plane and −0.3% along its normal", "values": {"valence_offset_eV": -0.24, "conduction_offset_eV": 0.36, "work_of_separation_J_per_m2": 2.38, "shortest_distance_across_A": 2.37, "interface_dipole_eV": 1.24, "alignment": "straddling (type I), with the lower conduction edge in ErNiSb and the higher valence edge in ErNiSb"}, "standard_errors": {}, "definitions": {"valence_offset_eV": "The film's valence edge less the substrate's.", "conduction_offset_eV": "The film's conduction edge less the substrate's.", "work_of_separation_J_per_m2": "The energy to part the interface into two relaxed slabs, with the film still strained.", "shortest_distance_across_A": "The shortest distance between an atom of the substrate and one of the film.", "interface_dipole_eV": "How far joining raises the film's levels against the substrate's, from where a common vacuum level puts them."}, "search": ["the learned potential PET-MAD, with D3's dispersion, relaxed 32 placings, and has a work of separation of 2.54 J/m² for this one", "ErNiSb(100) is made neutral by a partly filled outer plane, and ends, before relaxing and in 2 cells of its face, in Ni, Er₂Sb₂ at 1.6 Å", "RuAs₂ ends, before relaxing and in one cell of its face, in As₂, Ru₂ at 0.4 Å, As₂ at 0.9 Å, As₂ at 2.6 Å", "the potential has no spin, and was given Y in place of Er"], "other_endings": [], "bonding": "shortest distance across 2.37 Å (As–Ni, the film's atom first); contacts within 1.17 times their covalent radii and 0.7 Å of both atoms' shortest: As–Ni 7.7 per nm² at 2.37–2.76 Å, Ru–Ni 5.1 per nm² at 2.78 Å, Ru–Er 5.1 per nm² at 2.88–2.93 Å, As–Er 5.1 per nm² at 3.08–3.12 Å", "structure": {"cell_A": [[4.421, 4.421, 0.0], [-4.421, 4.421, 0.0], [0.0, 0.0, 60.48]], "symbols": "Ni Er Sb Er Sb Ni Ni Er Sb Er Sb Ni Ni Er Sb Er Sb Ni Ni Er Sb Er Sb Ni Ni Er Sb Er Sb Ni Ni Er Sb Er Sb Ni Ni Er Sb Er Sb Ni Ni Er Sb Er Sb Ni As As Ru Ru As As As As Ru Ru As As As As Ru Ru As As As As Ru Ru As As As As Ru Ru As As As As Ru Ru As As As As Ru Ru As As As As Ru Ru As As As As Ru Ru As As", "substrate_atoms": 48, "positions_from_the_learned_potential_A": [[0.0, 6.63, 6.53], [2.12, 2.21, 7.74], [-0.0, 4.43, 7.71], [-2.13, 2.21, 7.74], [-0.0, 8.83, 7.71], [-2.21, 4.42, 9.32], [2.21, 4.42, 9.32], [-0.0, 8.84, 10.89], [-2.2, 2.21, 10.89], [-0.0, 4.43, 10.89], [2.2, 2.21, 10.89], [-0.0, 6.63, 12.48], [0.0, 2.21, 12.48], [-2.21, 6.63, 14.04], [-0.0, 4.42, 14.04], [2.21, 6.63, 14.04], [0.0, 0.0, 14.04], [-2.21, 4.42, 15.6], [2.21, 4.42, 15.6], [-4.42, 4.42, 17.17], [2.21, 6.63, 17.17], [0.0, 4.42, 17.17], [-2.21, 6.63, 17.17], [-0.0, 6.63, 18.73], [0.0, 2.21, 18.73], [-2.21, 6.63, 20.29], [0.0, 4.42, 20.29], [-2.21, 2.21, 20.29], [-4.42, 4.42, 20.29], [-2.21, 4.42, 21.86], [2.21, 4.42, 21.86], [-4.42, 4.42, 23.42], [-2.21, 2.21, 23.42], [0.0, 4.42, 23.42], [-2.21, 6.63, 23.42], [0.0, 6.63, 24.98], [0.0, 2.21, 24.98], [2.2, 2.21, 26.55], [-0.0, 4.44, 26.61], [-2.2, 2.21, 26.53], [-0.0, 8.82, 26.61], [-2.23, 4.44, 28.16], [2.19, 4.37, 28.17], [-0.03, 8.6, 29.91], [-2.09, 2.2, 29.57], [-0.04, 4.64, 29.89], [1.95, 2.19, 29.68], [-0.15, 2.21, 31.25], [0.77, 1.68, 53.95], [1.99, 4.88, 53.95], [-0.16, 3.84, 53.5], [-0.27, 8.36, 53.5], [-1.22, 6.11, 53.38], [-2.42, 2.89, 53.39], [-0.25, 0.62, 51.41], [0.93, 3.86, 51.41], [-1.3, 2.82, 50.99], [-1.29, 7.22, 50.99], [-2.3, 5.02, 50.59], [0.92, 6.22, 50.59], [3.13, 4.0, 48.84], [-0.11, 2.82, 48.84], [2.09, 6.2, 48.4], [-2.33, 6.2, 48.4], [-3.37, 3.97, 47.96], [-0.13, 5.16, 47.96], [2.1, 2.97, 46.23], [-1.14, 1.79, 46.23], [1.06, 5.17, 45.79], [-3.36, 5.17, 45.79], [0.02, 7.36, 45.35], [-1.16, 4.13, 45.35], [1.07, 1.94, 43.62], [2.25, 5.18, 43.62], [0.03, 4.14, 43.18], [0.03, 8.56, 43.18], [-1.01, 6.33, 42.73], [-2.19, 3.1, 42.74], [0.04, 0.91, 41.01], [1.22, 4.15, 41.01], [-1.0, 3.11, 40.56], [-1.0, 7.53, 40.56], [-2.04, 5.3, 40.12], [1.2, 6.49, 40.12], [3.43, 4.3, 38.39], [0.19, 3.12, 38.39], [-2.03, 2.08, 37.95], [-2.03, 6.5, 37.95], [-3.07, 4.27, 37.51], [0.17, 5.46, 37.51], [2.38, 3.26, 35.78], [-0.85, 2.07, 35.77], [1.36, 5.46, 35.36], [-3.07, 5.47, 35.36], [0.31, 7.65, 34.92], [-0.87, 4.44, 34.93], [1.32, 2.18, 33.08], [2.49, 5.34, 33.04], [0.26, 4.41, 32.81], [-4.12, 4.36, 32.8], [-0.71, 6.6, 32.23], [-1.92, 3.38, 32.39]], "relaxed_positions_A": [[0.0, 6.63, 6.53], [2.12, 2.21, 7.74], [-0.0, 4.43, 7.71], [-2.13, 2.21, 7.74], [-0.0, 8.83, 7.71], [-2.21, 4.42, 9.32], [2.21, 4.42, 9.32], [-0.0, 8.84, 10.89], [-2.2, 2.21, 10.89], [-0.0, 4.43, 10.89], [2.2, 2.21, 10.89], [0.0, 6.63, 12.48], [0.0, 2.21, 12.48], [-2.21, 6.63, 14.04], [0.0, 4.42, 14.04], [2.21, 6.63, 14.04], [0.0, 0.0, 14.04], [-2.21, 4.42, 15.6], [2.21, 4.42, 15.6], [-4.42, 4.42, 17.17], [2.21, 6.63, 17.17], [0.0, 4.42, 17.17], [-2.21, 6.63, 17.17], [0.0, 6.63, 18.73], [0.0, 2.21, 18.73], [-2.21, 6.63, 20.29], [0.0, 4.42, 20.29], [-2.21, 2.21, 20.29], [-4.42, 4.42, 20.29], [-2.21, 4.42, 21.86], [2.21, 4.42, 21.86], [-4.42, 4.42, 23.42], [-2.21, 2.21, 23.42], [0.0, 4.42, 23.42], [-2.21, 6.63, 23.42], [0.0, 6.63, 24.98], [0.0, 2.21, 24.98], [2.2, 2.2, 26.52], [-0.01, 4.43, 26.58], [-2.21, 2.2, 26.5], [-0.01, 8.82, 26.59], [-2.25, 4.44, 28.13], [2.17, 4.36, 28.13], [-0.08, 8.58, 29.88], [-2.13, 2.19, 29.49], [-0.06, 4.64, 29.86], [1.9, 2.17, 29.6], [-0.18, 2.2, 31.18], [0.86, 1.72, 53.89], [2.08, 4.92, 53.89], [-0.07, 3.89, 53.44], [-0.18, 8.41, 53.44], [-1.13, 6.15, 53.32], [-2.33, 2.94, 53.33], [-0.16, 0.67, 51.35], [1.02, 3.9, 51.35], [-1.22, 2.87, 50.93], [-1.2, 7.27, 50.94], [-2.22, 5.07, 50.53], [1.0, 6.27, 50.53], [3.22, 4.04, 48.78], [-0.02, 2.87, 48.78], [2.18, 6.24, 48.34], [-2.24, 6.24, 48.34], [-3.28, 4.02, 47.9], [-0.05, 5.21, 47.9], [2.19, 3.01, 46.17], [-1.05, 1.84, 46.17], [1.15, 5.21, 45.73], [-3.27, 5.21, 45.73], [0.11, 7.41, 45.29], [-1.08, 4.18, 45.29], [1.16, 1.98, 43.56], [2.34, 5.23, 43.56], [0.12, 4.18, 43.12], [0.12, 8.6, 43.12], [-0.92, 6.38, 42.68], [-2.11, 3.15, 42.68], [0.13, 0.95, 40.95], [1.31, 4.2, 40.95], [-0.91, 3.15, 40.51], [-0.91, 7.57, 40.51], [-1.95, 5.35, 40.06], [1.28, 6.54, 40.06], [3.52, 4.34, 38.34], [0.28, 3.17, 38.34], [-1.94, 2.12, 37.89], [-1.94, 6.54, 37.89], [-2.98, 4.32, 37.45], [0.25, 5.51, 37.45], [2.47, 3.31, 35.72], [-0.77, 2.13, 35.72], [1.45, 5.52, 35.28], [-2.99, 5.53, 35.31], [0.39, 7.71, 34.88], [-0.8, 4.49, 34.89], [1.39, 2.22, 33.05], [2.57, 5.31, 32.94], [0.32, 4.44, 32.75], [-4.03, 4.37, 32.7], [-0.64, 6.62, 32.19], [-1.83, 3.45, 32.34]], "largest_force_eV_per_A": 0.046}, "notes_on_the_results": {"warnings": ["The slab of ErNiSb carries a field, by which its levels are put 0.18 eV higher at the interface than in its middle. The values are less sure for that.", "ErNiSb's bare levels, and so the dipole, are those of its partly filled plane, and may be far from a real surface's. So may the line-up, where the crystals hardly bond.", "Alone, the slab of RuAs₂ has states deep in its gap, as a face that isn't fully reconstructed does. Its bare levels, the dipole and the work may therefore be far from a real surface's, and so may the line-up where the crystals hardly bond."]}, "run_times": ["structure search with the learned potential PET-MAD and D3 (102 atoms): 198 s on 16 vCPUs (AMD EPYC).", "r²SCAN+rVV10 potentials and edges of a bulk crystal in our DFT code, 2 runs (3 to 6 atoms): 5 to 9 s each on 16 vCPUs (AMD EPYC).", "HSE06 band edges of a bulk crystal in our DFT code (3 atoms): 26 s on 16 vCPUs (AMD EPYC).", "HSE06 band edges of a bulk crystal in our DFT code (6 atoms): 8 s on 16 vCPUs (AMD EPYC).", "r²SCAN+rVV10 relaxation of a slab in our DFT code, 3 runs (48 to 102 atoms): 184 to 1,607 s each on 16 vCPUs (AMD EPYC, Intel Xeon).", "r²SCAN+rVV10 single point of a slab in our DFT code, 3 runs (48 to 102 atoms): 57 to 401 s each on 16 vCPUs (AMD EPYC, Intel Xeon)."]}